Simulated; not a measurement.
{"reaction": "IrCp(CO)2 + SiH4 → Ir(SiH3)(CO)2 + CpH", "what": "Silylation in the gas: the SiH3 of SiH4 takes the place of Cp on Ir, and that leaves with its H.", "abbreviations": {"CpH": "cyclopentadiene, C5H6", "Cp": "cyclopentadienyl, C5H5"}, "about": "One reaction of two uncharged molecules in the gas. The first is a precursor for atomic layer or chemical vapour deposition, a fragment of one or the product of its earlier exchanges, and the other a co-reactant, etchant, by-product or radical that it may meet. Such reactions run where doses overlap, and are only analogues of those on a surface. The reaction was listed by rule, so the same pair may react faster in another way, and its molecules may never have been made. Each is taken as a monomer, though some, such as BH3 and many of Al's, dimerise. Formulas show which atoms are joined, and no multiple bonds.", "method": {"program": "PySCF 2.15.1, in Gaussian basis sets with density fitting. Elements beyond Kr have scalar-relativistic core potentials, and lighter ones no relativity.", "search": "The learned potential OrbMol-v2 searched each molecule's shapes, conformers and spins. It sought the path from random guesses with the bonds half made, and by drawing the free molecules together, and followed each saddle down on both sides. Isomers of one complex are taken to interconvert freely.", "structures": "The lowest few forms of each molecule and the lowest path's saddles were relaxed in ωB97X-D3(BJ), in def2-TZVP with def2-SVP on C and H. So were that path's intermediates, and the reactants' complex and the deepest one where the potential binds them by over 34 kJ/mol, in one whole spin. That functional also gave the harmonic vibrations (by finite differences), the dipoles, the Mayer bond orders and the Hirshfeld charges, whose free atoms are spherical, spin-restricted Hartree–Fock ones.", "energies": "Single points on those structures in def2-TZVPD, with no counterpoise correction. ωB97M-V is the main method, and each molecule has the spin that is lowest in it. Open shells are unrestricted, and so is a singlet saddle, pair's complex or molecule with a partly filled d shell, where ωB97X-D3(BJ) finds that lower. Those states were tested for stability only in that functional, from which the others start. The d⁰ molecules of Cr, Ru and Os were tested too, unless a doubt says otherwise, but are taken as open shells only where all four functionals prefer that by 8 kJ/mol or more, since exact exchange favours it. Other singlet molecules are restricted and untested. r²SCAN has no exact exchange, and usually puts barriers too low. Spin–orbit coupling is left out, but for the levels of free O, OH and halogen atoms, which are from separate first-order PBE0 runs in our DFT code.", "CCSD(T)": "On restricted Hartree–Fock orbitals with a frozen core, in def2-TZVPP, plus MP2's change on going to def2-QZVPP. It isn't extrapolated to a complete basis. Transition metals' outer s and p shells, and the d shells of Ga to Br and In to I, are correlated in these valence bases with no counterpoise correction, which overbinds their saddles and complexes (by up to 26 kJ/mol, or 39%, in a few tests in MP2).", "thermal_terms": "Ideal gases at 1 bar, of rigid rotors with unscaled harmonic vibrations, each in one conformer. The entropy of modes under about 100 cm⁻¹ is damped by Grimme's formula. All the methods share these terms.", "rates": "Transition-state theory from the free reactants over each saddle, with Eckart's tunnelling. That is in series with their meeting, as hard spheres 5 Å across, and with the products' parting, by detailed balance with such a meeting (or for a single product, with its falling apart at kT/h). They're forward rates, in the limit of high pressure, with any complex in a steady state. An error of 10 kJ/mol changes one eightfold at 300 °C. The shared entropies' error can be tenfold too, and isn't in the spread."}, "known_errors": ["Against measurements on small molecules, ωB97M-V missed three of our five marks. Its reaction enthalpies are off by 7 kJ/mol on average (8%) in 27 cases with no transition metal, which passed, and by 20 (24%) in 14 with one, which missed. Its 16 rates of abstraction are off threefold on average, which passed. Its 12 other rates are off twentyfold, and their changes between like cases by 106%, which missed. The worst are its only two of transition metals: Ti(NMe2)4 with NH3 is ten million times too slow, for no known reason, and Fe(CO)4 with H2, which changes spin, 20,000 times too fast. Its 20 activation energies are off by 7 kJ/mol (42%), which missed. In that order CCSD(T), which lacks that Ti case, is off by 6%, 16%, elevenfold, eightfold and 21%. Four more cases have no calculated rate. Nearly all the rates are of silanes and germanes, and none is of Mo, W, Ru, Rh or Ir, nor of an exchange between centres, a silylation, an addition to an oxo or a transfer of O.", "In 47 random cases with a rate, most of them small, a separate search from other random starts gave one over ten times higher in 1 (2%), by 300,000 times, and over ten times lower in 2.", "DFT refines only the potential's lowest saddle for a stage, unless that fails. "], "molecules": {"IrCp(CO)2": {"spin": "singlet", "reacting_bonds": ["Ir–C 2.24 Å, order 0.39; summed over that group's 5 donor atoms, 1.81"], "charges_e": ["Ir +0.04"], "dipole_D": 3.57, "symmetry_number": 1}, "SiH4": {"spin": "singlet", "reacting_bonds": ["H–Si 1.48 Å, order 0.96"], "dipole_D": 0.0, "symmetry_number": 12}, "Ir(SiH3)(CO)2": {"spin": "singlet", "reacting_bonds": ["Ir–Si 2.30 Å, order 1.12"], "charges_e": ["Ir -0.03"], "dipole_D": 1.93, "symmetry_number": 1}, "CpH": {"spin": "singlet", "reacting_bonds": ["H–C 1.11 Å, order 0.92"], "dipole_D": 0.49, "symmetry_number": 2}}, "reaction_enthalpy_at_298_K_kJ_mol": {"ωB97M-V": 151.3, "PW6B95-D3(BJ)": 143.2, "PBE0-D3(BJ)": 140.9, "r²SCAN-D4": 136.4, "CCSD(T)": 156.3, "range": "19.9 kJ/mol, 14% of their mean size", "signs": "agree"}, "of_which_zero_point_kJ_mol": 4.3, "reaction_entropy_at_298_K_J_mol_K": 46.8, "ωB97M-V_reaction_free_energy_at_1_bar_kJ_mol": {"100 °C": 134.0, "200 °C": 129.4, "300 °C": 124.9, "400 °C": 120.5}, "paths": [{"whole_spin": "singlet", "tries": 128, "path": "The lowest found. A lower one may exist.", "stages": [{"saddle_between": "the reactants' complex and an intermediate that of the reacting bonds has only the old Ir–C and the new Ir–Si, by descents in DFT", "imaginary_mode_cm-1": "118i", "enthalpy_over_the_free_reactants_at_298_K_kJ_mol": {"ωB97M-V": 115.3, "PW6B95-D3(BJ)": 119.2, "PBE0-D3(BJ)": 107.4, "r²SCAN-D4": 107.5, "range": "11.8 kJ/mol, 11% of their mean size", "signs": "agree"}, "of_which_zero_point_kJ_mol": 1.6, "entropy_at_298_K_J_mol_K": -141.4, "parting": ["Ir–C 2.13 Å, order 0.47; summed over that group's 5 donor atoms, 1.66", "H–Si 1.55 Å, order 0.77"], "forming": ["Ir–Si 2.78 Å, order 0.25", "H–C 2.69 Å, order 0.00"], "other_bonds_between_the_two": ["Ir–H 1.88 Å, order 0.18"], "charge_on_the_first_reactants_atoms_e": 0.01, "structure_Å": "Ir 0.00 0.00 0.00; C -1.03 0.62 2.67; H -2.04 0.73 3.08; C -0.45 1.52 1.63; H -0.87 2.50 1.37; C 0.94 1.19 1.50; H 1.75 1.82 1.13; C 1.02 -0.16 1.99; H 1.96 -0.72 2.09; C -0.15 -0.38 2.89; H -0.29 -1.26 3.53; C 1.21 -1.00 -1.04; O 1.99 -1.60 -1.63; C -0.76 0.83 -1.53; O -1.21 1.39 -2.42; Si -1.41 -2.36 0.40; H -1.68 -2.83 -0.98; H -1.62 -0.83 0.48; H -0.17 -2.99 0.92; H -2.52 -2.79 1.28"}, {"saddle_between": "an intermediate that of the reacting bonds has only the old Ir–C and the new Ir–Si and the products' complex, by descents on the potential, whose saddle is like this one", "imaginary_mode_cm-1": "790i", "enthalpy_over_the_free_reactants_at_298_K_kJ_mol": {"ωB97M-V": 119.9, "PW6B95-D3(BJ)": 128.0, "PBE0-D3(BJ)": 105.1, "r²SCAN-D4": 101.6, "range": "26.4 kJ/mol, 23% of their mean size", "signs": "agree"}, "of_which_zero_point_kJ_mol": -1.7, "entropy_at_298_K_J_mol_K": -139.0, "parting": ["Ir–C 2.11 Å, order 0.53; summed over that group's 5 donor atoms, 1.27", "H–Si 2.80 Å, order 0.03"], "forming": ["Ir–Si 2.37 Å, order 0.88", "H–C 1.51 Å, order 0.43"], "other_bonds_between_the_two": ["Ir–H 1.70 Å, order 0.48", "C–Si 2.90 Å, order 0.13"], "charge_on_the_first_reactants_atoms_e": 0.07, "structure_Å": "Ir 0.00 0.00 0.00; C 1.18 -0.24 2.03; H 0.58 -0.21 2.94; C 1.19 -1.35 1.11; H 0.78 -2.35 1.25; C 2.26 -1.01 0.17; H 2.56 -1.67 -0.65; C 3.16 -0.05 0.85; H 4.09 0.32 0.43; C 2.47 0.44 1.91; H 2.79 1.26 2.56; C -1.72 -0.73 0.41; O -2.76 -1.14 0.64; C -0.34 1.83 -0.41; O -0.54 2.93 -0.65; Si -0.52 -0.62 -2.23; H -0.20 0.46 -3.20; H 1.60 0.14 -0.57; H -1.94 -1.00 -2.48; H 0.31 -1.80 -2.60"}], "lowest_complexes_found": [{"what": "the products' complex", "enthalpy_over_the_free_reactants_at_298_K_kJ_mol": {"ωB97M-V": -30.2, "PW6B95-D3(BJ)": -18.2, "PBE0-D3(BJ)": -39.0, "r²SCAN-D4": -30.8, "range": "20.8 kJ/mol, 70% of their mean size", "signs": "agree"}, "entropy_at_298_K_J_mol_K": -147.5, "parting": ["Ir–C 2.15 Å, order 0.47; summed over that group's 5 donor atoms, 1.99", "H–Si 4.87 Å, order 0.00"], "forming": ["Ir–Si 2.38 Å, order 0.80", "H–C 1.10 Å, order 0.96"], "charge_on_the_first_reactants_atoms_e": 0.09}, {"what": "an intermediate that of the reacting bonds has only the old Ir–C and the new Ir–Si", "enthalpy_over_the_free_reactants_at_298_K_kJ_mol": {"ωB97M-V": 20.5, "PW6B95-D3(BJ)": 26.4, "PBE0-D3(BJ)": 11.2, "r²SCAN-D4": 3.6, "range": "22.8 kJ/mol, 148% of their mean size", "signs": "agree"}, "entropy_at_298_K_J_mol_K": -136.9, "parting": ["Ir–C 2.21 Å, order 0.51; summed over that group's 5 donor atoms, 1.12", "H–Si 2.54 Å, order 0.08"], "forming": ["Ir–Si 2.34 Å, order 0.94", "H–C 2.61 Å, order 0.00"], "other_bonds_between_the_two": ["Ir–H 1.62 Å, order 0.79"], "charge_on_the_first_reactants_atoms_e": 0.1}]}], "rates": {"°C": [100, 200, 300, 400], "log10_rate_constant_cm3_per_molecule_and_s": {"ωB97M-V": [-30.7, -27.0, -24.6, -22.9], "PW6B95-D3(BJ)": [-31.7, -27.8, -25.3, -23.5], "PBE0-D3(BJ)": [-29.0, -25.8, -23.6, -22.0], "r²SCAN-D4": [-29.0, -25.7, -23.5, -22.0], "range": [2.7, 2.1, 1.8, 1.5]}, "ωB97M-V_log10_chance_per_collision": [-21.3, -17.7, -15.3, -13.7], "ωB97M-V_limited_at_300_°C_by": "a saddle", "ωB97M-V_tunnelling_factor_at_the_highest_saddle": [1.0, 1.0, 1.0, 1.0]}, "doubts": ["Some of these results are doubtful; see the notes after them."], "notes_on_the_results": {"doubts": ["DFT didn't confirm the potential's lowest saddle for a stage of the singlet path, so the one given is from its next, which was up to 39 kJ/mol higher."]}, "run_times": ["search over shapes, conformers and spins, with the learned potential OrbMol-v2, 4 runs (5 to 15 atoms): 13 to 77 s each on 4 vCPUs (AMD EPYC, Intel Xeon).", "ωB97X-D3(BJ) relaxations and vibrations, and single points in four functionals, in PySCF, 2 runs (9 to 15 atoms): 778 to 1,219 s each on 8 vCPUs (AMD EPYC, Intel Xeon).", "ωB97X-D3(BJ) relaxations and vibrations, and single points in four functionals, in PySCF, 2 runs (5 to 11 atoms): 24 to 154 s each on 4 vCPUs (AMD EPYC).", "search for a reaction's path, with the learned potential OrbMol-v2, 2 runs (20 atoms): 775 to 989 s each on 16 vCPUs (AMD EPYC).", "ωB97X-D3(BJ) saddle search and vibrations, and single points in four functionals, in PySCF, 2 runs (20 atoms): 2,040 to 5,455 s each on 8 vCPUs (AMD EPYC).", "ωB97X-D3(BJ) descents from a saddle, in PySCF (20 atoms): 3,219 s on 8 vCPUs (AMD EPYC).", "ωB97X-D3(BJ) relaxation of a complex, its vibrations, and single points in four functionals, in PySCF, 2 runs (20 atoms): 2,013 to 2,564 s each on 8 vCPUs (AMD EPYC, Intel Xeon).", "CCSD(T) in a triple-zeta basis, and MP2 in that and a quadruple-zeta one, in PySCF (15 atoms): 4,199 s on 32 vCPUs (AMD EPYC).", "CCSD(T) in a triple-zeta basis, and MP2 in that and a quadruple-zeta one, in PySCF (5 atoms): 38 s on 4 vCPUs (AMD EPYC).", "CCSD(T) in a triple-zeta basis, and MP2 in that and a quadruple-zeta one, in PySCF (9 atoms): 775 s on 16 vCPUs (Intel Xeon).", "CCSD(T) in a triple-zeta basis, and MP2 in that and a quadruple-zeta one, in PySCF (11 atoms): 295 s on 8 vCPUs (AMD EPYC)."]}